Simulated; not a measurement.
{"material": "P4/mmm MnIr(110) on I4/mcm Ba₃TiS₅(001)", "family": "metals on semiconductors and insulators", "design": {"substrate": "Ba3TiS5", "film": "MnIr", "fit": 1}, "method": "One abrupt interface between two stoichiometric slabs in vacuum, at 0 K, with the film strained to the substrate. Indices are on the axes of each space group's standard setting. Each crystal was relaxed beforehand in r²SCAN+rVV10 in VASP. The learned potential PET-MAD ranked its faces and endings, and with D3 chose the arrangement, and but for magnetic metals and some other magnets set the film's thinning and inner displacements and each slab's far face, which DFT holds as they are. r²SCAN+rVV10 in our DFT code (PAW, 480 eV, dipole correction) relaxed up to 6 Å on each side of the interface, and the same atoms of each slab alone, for up to three pairs of endings. The values are those of the pair with the highest work of separation less the cost of its two cuts, which is the potential's less what the bare slabs gain in DFT. Band edges are those of the unstrained bulk crystals in HSE06, plus any spin–orbit shift from r²SCAN in VASP, lined up by the atoms' potentials in each slab's middle, and followed to the interface along any field there.", "check_against_measurements": {"summary": "The barriers were compared with published measurements on 249 pairs, whatever face was measured and with a pair's two barriers related by its measured gap, and were 0.45 eV off for electrons and 0.53 for holes (root mean square), with the largest misses on wide gaps. Their differences between two substrates under one metal beat predicting none, though for electrons only narrowly without the gaps of over 5 eV, but those between two metals on one substrate didn't: they were 0.44 eV off against 0.38, though 70% of those measured at 0.2 eV or more had the right sign. The works were compared with those of 62 pairs, mostly from liquid drops on ceramics or glass and then raised by 28% (the median by which the solid metals' calculated surface energies exceed their liquids' measured surface tensions), and were 0.76 J/m² too high on average, most of all on nitrides, SiC and diamond, and their differences were worse than predicting none (1.04 against 0.54 J/m²). The dipole is unchecked. Where two metals' barriers were calculated to differ by 0.65 eV or more, the measured difference was typically a third of that, so a ranking of metals is the calculation's, and may not hold in real contacts. The 25 electron barriers that were calculated at 0.6 eV or less, with 1.5 eV or more for holes, were 0.5 eV too low on average. About a fifth of the library was added after this comparison: most of its magnets, ordered alloys and semimetals, every crystal of over 24 atoms, and those with Pr, Nd or a noble gas. Eleven electron barriers with those metals, seven of them Cr's, were then 0.77 eV off, or 0.43 without Cr on BN, which was 2.2 eV too low. Three more were stopped unfinished.", "properties": {"electron barrier": {"bar": "missed, with an error in a change of substrate of 0.63 eV, against a bar of 0.40 and 1.31 for predicting no change", "least_change_taken_as_resolved": "0.65 eV"}, "hole barrier": {"bar": "missed, with an error in a change of substrate of 0.80 eV, against a bar of 0.40 and 1.71 for predicting no change", "least_change_taken_as_resolved": "0.8 eV"}}, "failed": {"a barrier's change between two metals on one substrate": "an error of 0.44 eV, against a bar of 0.40 and 0.38 for predicting no change", "work of separation": "an error in a change of 1.04 J/m², against a bar of 0.45 and 0.54 for predicting no change"}}, "known_limit": "Against measurements of liquid metals on crystals with a gap, this method's works of separation did worse than predicting no change. They are those of ideal, clean faces, and can be many times the measured ones, above all on diamond, SiC and nitrides. Our DFT code often warns that a k-mesh, which is shifted off Γ, lacks the crystal's symmetry. For 107 bulk crystals with that warning, the HSE06 gaps were within 0.1 eV of VASP's. Its effect on the slabs is untested.", "warnings": ["r²SCAN often makes a magnetic metal's moments too large, as it may MnIr's.", "Nothing tests how far the two crystals would react in time, or whether this interface could be grown. Other faces, endings or oxygen contents can give very different values."], "caution": "Some of these results are doubtful; see the notes after them.", "substrate": {"formula": "Ba3TiS5", "space_group": "I4/mcm", "lattice_lengths_A": [8.427, 8.427, 13.868], "face": "(001)", "cells_in_the_ending": 1, "outer_planes_before_relaxing": "Ba₂S, S₄ at 2.1 Å (the cut goes through a plane of Ba₄S₂, and leaves it partly filled, with Ba₂S)", "on_the_relaxed_bare_face": "each element's outermost atom lies at a depth of 0.0 Å for S, 1.5 Å for Ba and 4.9 Å for Ti", "hse06_gap_eV": 2.2, "r2scan_rvv10_gap_without_spin_orbit_coupling_eV": 1.65, "spin_orbit_coupling_included": true, "bare_ionisation_energy_eV": 5.65, "bare_electron_affinity_eV": 3.45}, "film": {"formula": "MnIr", "space_group": "P4/mmm", "lattice_lengths_A": [2.728, 2.728, 3.598], "face": "(110)", "cells_in_the_ending": 1, "outer_planes_before_relaxing": "MnIr, MnIr at 1.9 Å", "on_the_relaxed_bare_face": "each element's outermost atom lies at a depth of 0.0 Å for Mn and 0.1 Å for Ir", "note": "The lattice lengths are the unstrained crystal's, and the bare levels the strained film's.", "bare_work_function_eV": 4.86}, "fit": "5 cells of MnIr(110) on 1 of Ba₃TiS₅(001), with [1-1-2] along [100], in 71.0 Å² and 114 atoms; the film is strained by +4.7% and −2.3% in the plane and −1.3% along its normal", "values": {"electron_barrier_eV": 0.8, "hole_barrier_eV": 1.4, "work_of_separation_J_per_m2": 1.46, "shortest_distance_across_A": 2.39, "interface_dipole_eV": 0.61}, "standard_errors": {}, "definitions": {"electron_barrier_eV": "The substrate's conduction edge less the Fermi level.", "hole_barrier_eV": "The Fermi level less the substrate's valence edge.", "work_of_separation_J_per_m2": "The energy to part the interface into two relaxed slabs, with the film still strained.", "shortest_distance_across_A": "The shortest distance between an atom of the substrate and one of the film.", "interface_dipole_eV": "How far joining raises the film's levels against the substrate's, from where a common vacuum level puts them."}, "search": ["the learned potential PET-MAD, with D3's dispersion, relaxed 32 placings, and has a work of separation of 1.41 J/m² for this one", "Ba₃TiS₅ ends, before relaxing and in one cell of its face, in Ba₂S, S₄ at 2.1 Å (the cut goes through a plane of Ba₄S₂, and leaves it partly filled, with Ba₂S)", "MnIr ends, before relaxing and in one cell of its face, in MnIr, MnIr at 1.9 Å", "MnIr's (110) is (100) on the fcc-like axes that are often used for it", "the potential has no spin, and was given V in place of Mn", "in the search, magnetic MnIr kept its bulk's structure throughout"], "other_endings": [], "bonding": "shortest distance across 2.39 Å (Mn–S, the film's atom first); contacts within 1.17 times their covalent radii and 0.7 Å of both atoms' shortest: Mn–S 2.8 per nm² at 2.39–2.49 Å, Ir–S 2.8 per nm² at 2.44 Å, Ir–Ba 2.8 per nm² at 3.32–3.38 Å, Mn–Ba 2.8 per nm² at 3.35–3.36 Å", "magnetism": ["bulk MnIr is antiferromagnetic, with 3.4 µB on Mn, which came lowest from 6 collinear starts in VASP's r²SCAN before it was relaxed, by 252 meV for each magnetic atom; longer and non-collinear orders weren't tried, and the real crystal's may differ", "in our DFT code's spheres, which differ from VASP's, its magnetic atoms nearest the interface have 3.5 to 4.0 µB on Mn, against 3.9 µB on Mn at the bare face; inside the slab they have 3.4 µB on Mn", "MnIr's cells are counted as magnetic ones, and its slab's moments needn't cancel", "with spins started as in the bulk, the joined cell has 0.7 µB, and its parts 0.4"], "moments_of_the_structures_atoms_bohr_magnetons": [-0.0, -0.0, 0.0, 0.0, 0.0, -0.0, 0.0, -0.0, -0.0, -0.0, -0.0, -0.0, 0.0, -0.0, 0.0, 0.0, -0.0, 0.0, 0.0, -0.0, 0.0, 0.0, 0.0, 0.0, 0.0, -0.0, -0.0, -0.0, -0.0, -0.0, -0.0, -0.0, -0.0, -0.0, 0.0, 0.0, -0.0, -0.0, -0.0, -0.0, 0.0, -0.0, -0.0, -0.0, -0.0, -0.0, -0.0, -0.0, 0.0, -0.0, -0.0, -0.02, -0.01, -0.02, 0.09, -3.91, 3.56, 0.15, 0.01, -3.41, 3.44, -0.02, -0.07, -3.49, 3.77, -0.0, 0.09, -3.91, 3.56, 0.15, 0.02, -3.41, 3.44, -0.02, -0.08, -3.55, 3.8, -0.01, 0.09, -3.91, 3.55, 0.15, 0.02, -3.4, 3.45, -0.03, -0.1, -3.51, 3.98, -0.03, 0.11, -3.91, 3.55, 0.16, 0.03, -3.41, 3.45, -0.01, -0.12, -3.5, 3.76, -0.03, 0.1, -3.91, 3.56, 0.15, 0.03, -3.41, 3.45, -0.02, -0.12, -3.5, 3.52, 0.0], "structure": {"cell_A": [[8.427, 0.0, 0.0], [0.0, 8.427, 0.0], [0.0, 0.0, 48.0]], "symbols": "Ba Ba S S S S S Ba Ba Ti Ti S S S S Ba Ba Ba Ba S S S S S S Ba Ba Ti Ti S S S S Ba Ba Ba Ba S S S S S S Ba Ba Ti Ti S S S S Ba Ba S Ir Mn Mn Ir Ir Mn Mn Ir Ir Mn Mn Ir Ir Mn Mn Ir Ir Mn Mn Ir Ir Mn Mn Ir Ir Mn Mn Ir Ir Mn Mn Ir Ir Mn Mn Ir Ir Mn Mn Ir Ir Mn Mn Ir Ir Mn Mn Ir Ir Mn Mn Ir Ir Mn Mn Ir Ir Mn Mn Ir", "substrate_atoms": 54, "positions_from_the_learned_potential_A": [[3.47, 6.87, 7.59], [1.35, 3.05, 7.7], [3.98, 4.1, 7.31], [1.26, 5.57, 9.49], [2.66, 0.92, 9.45], [7.3, 2.8, 9.64], [5.56, 7.11, 9.7], [4.33, 4.19, 10.9], [8.39, 0.0, 11.19], [4.16, 8.4, 10.89], [0.04, 4.24, 10.88], [2.99, 7.15, 12.33], [1.36, 3.02, 12.25], [5.36, 1.31, 12.25], [7.19, 5.41, 12.32], [7.07, 2.85, 14.38], [1.36, 5.57, 14.38], [5.57, 7.07, 14.38], [2.85, 1.36, 14.38], [0.0, 0.0, 14.38], [4.21, 4.21, 14.38], [5.47, 1.26, 16.49], [7.17, 5.47, 16.49], [2.96, 7.17, 16.49], [1.26, 2.96, 16.49], [0.0, 0.0, 17.85], [4.21, 4.21, 17.85], [0.0, 4.21, 17.85], [4.21, 0.0, 17.85], [7.17, 2.96, 19.21], [5.47, 7.17, 19.21], [1.26, 5.47, 19.21], [2.96, 1.26, 19.21], [2.85, 7.07, 21.31], [5.57, 1.36, 21.31], [1.36, 2.85, 21.31], [7.07, 5.57, 21.31], [4.21, 4.21, 21.31], [0.0, 0.0, 21.31], [1.28, 5.46, 23.39], [2.94, 1.24, 23.38], [7.25, 2.98, 23.43], [5.39, 7.18, 23.45], [4.27, 4.19, 24.49], [8.39, 8.41, 24.51], [4.15, 0.03, 24.86], [0.06, 4.24, 24.84], [2.72, 7.38, 26.27], [1.48, 3.1, 26.22], [5.43, 1.41, 26.05], [7.25, 5.61, 26.08], [1.1, 5.48, 28.17], [3.18, 1.42, 28.16], [4.11, 4.41, 29.6], [2.47, 7.8, 40.69], [5.0, 6.96, 40.69], [4.16, 0.22, 38.78], [3.32, 6.12, 38.78], [2.47, 7.8, 36.88], [5.0, 6.96, 36.88], [4.16, 0.22, 34.98], [3.32, 6.12, 34.98], [2.47, 7.8, 33.07], [5.0, 6.96, 33.07], [4.16, 0.22, 31.17], [3.32, 6.12, 31.17], [4.16, 4.43, 40.69], [6.69, 3.59, 40.69], [5.85, 5.28, 38.78], [5.0, 2.75, 38.78], [4.16, 4.43, 36.88], [6.69, 3.59, 36.88], [5.85, 5.28, 34.98], [5.0, 2.75, 34.98], [4.16, 4.43, 33.07], [6.69, 3.59, 33.07], [5.85, 5.28, 31.17], [5.0, 2.75, 31.17], [5.85, 1.06, 40.69], [8.37, 0.22, 40.69], [7.53, 1.9, 38.78], [6.69, 7.8, 38.78], [5.85, 1.06, 36.88], [8.37, 0.22, 36.88], [7.53, 1.9, 34.98], [6.69, 7.8, 34.98], [5.85, 1.06, 33.07], [8.37, 0.22, 33.07], [7.53, 1.9, 31.17], [6.69, 7.8, 31.17], [7.53, 6.12, 40.69], [1.63, 5.28, 40.69], [0.79, 6.96, 38.78], [8.37, 4.43, 38.78], [7.53, 6.12, 36.88], [1.63, 5.28, 36.88], [0.79, 6.96, 34.98], [8.37, 4.43, 34.98], [7.53, 6.12, 33.07], [1.63, 5.28, 33.07], [0.79, 6.96, 31.17], [8.37, 4.43, 31.17], [0.79, 2.75, 40.69], [3.32, 1.9, 40.69], [2.47, 3.59, 38.78], [1.63, 1.06, 38.78], [0.79, 2.75, 36.88], [3.32, 1.9, 36.88], [2.47, 3.59, 34.98], [1.63, 1.06, 34.98], [0.79, 2.75, 33.07], [3.32, 1.9, 33.07], [2.47, 3.59, 31.17], [1.63, 1.06, 31.17]], "relaxed_positions_A": [[3.47, 6.87, 7.59], [1.35, 3.05, 7.7], [3.98, 4.1, 7.31], [1.26, 5.57, 9.49], [2.66, 0.92, 9.45], [7.3, 2.8, 9.64], [5.56, 7.11, 9.7], [4.33, 4.19, 10.9], [8.39, 0.0, 11.19], [4.16, 8.4, 10.89], [0.04, 4.24, 10.88], [2.99, 7.15, 12.33], [1.36, 3.02, 12.25], [5.36, 1.31, 12.25], [7.19, 5.41, 12.32], [7.07, 2.85, 14.38], [1.36, 5.57, 14.38], [5.57, 7.07, 14.38], [2.85, 1.36, 14.38], [0.0, 0.0, 14.38], [4.21, 4.21, 14.38], [5.47, 1.26, 16.49], [7.17, 5.47, 16.49], [2.96, 7.17, 16.49], [1.26, 2.96, 16.49], [0.0, 0.0, 17.85], [4.21, 4.21, 17.85], [0.0, 4.21, 17.85], [4.21, 0.0, 17.85], [7.17, 2.96, 19.21], [5.47, 7.17, 19.21], [1.26, 5.47, 19.21], [2.96, 1.26, 19.21], [2.85, 7.07, 21.31], [5.57, 1.36, 21.31], [1.36, 2.85, 21.31], [7.07, 5.57, 21.31], [4.21, 4.21, 21.31], [0.0, 0.0, 21.31], [1.28, 5.46, 23.4], [2.94, 1.24, 23.39], [7.25, 2.97, 23.42], [5.38, 7.17, 23.44], [4.28, 4.18, 24.53], [8.38, 8.4, 24.53], [4.14, 0.02, 24.86], [0.07, 4.23, 24.84], [2.7, 7.38, 26.27], [1.5, 3.09, 26.21], [5.44, 1.4, 26.03], [7.24, 5.6, 26.06], [1.08, 5.43, 28.23], [3.24, 1.42, 28.22], [4.05, 4.38, 29.58], [2.47, 7.8, 40.66], [5.0, 6.96, 40.66], [4.15, 0.22, 38.76], [3.31, 6.12, 38.76], [2.47, 7.8, 36.85], [5.0, 6.96, 36.85], [4.16, 0.22, 34.94], [3.32, 6.12, 34.94], [2.49, 7.79, 33.02], [5.0, 6.94, 33.03], [4.18, 0.18, 31.19], [3.29, 6.12, 31.12], [4.15, 4.43, 40.66], [6.68, 3.59, 40.66], [5.84, 5.27, 38.76], [5.0, 2.75, 38.76], [4.15, 4.43, 36.85], [6.68, 3.59, 36.85], [5.84, 5.27, 34.95], [5.0, 2.74, 34.94], [4.15, 4.44, 33.02], [6.67, 3.58, 33.02], [5.86, 5.29, 31.02], [4.98, 2.73, 31.12], [5.84, 1.06, 40.66], [8.37, 0.22, 40.66], [7.53, 1.9, 38.76], [6.68, 7.8, 38.76], [5.84, 1.06, 36.85], [8.37, 0.22, 36.85], [7.52, 1.9, 34.94], [6.69, 7.8, 34.95], [5.85, 1.06, 32.99], [8.36, 0.22, 33.05], [7.52, 1.92, 31.05], [6.71, 7.81, 31.16], [7.53, 6.12, 40.66], [1.63, 5.27, 40.66], [0.78, 6.96, 38.76], [8.37, 4.43, 38.76], [7.53, 6.12, 36.85], [1.63, 5.27, 36.85], [0.79, 6.96, 34.94], [8.37, 4.43, 34.94], [7.5, 6.12, 33.01], [1.63, 5.28, 33.04], [0.78, 6.99, 31.19], [8.37, 4.46, 31.19], [0.78, 2.75, 40.66], [3.31, 1.9, 40.66], [2.47, 3.59, 38.76], [1.63, 1.06, 38.76], [0.78, 2.75, 36.85], [3.31, 1.9, 36.85], [2.47, 3.59, 34.94], [1.62, 1.07, 34.94], [0.8, 2.75, 33.0], [3.32, 1.91, 33.03], [2.43, 3.56, 31.14], [1.62, 1.03, 31.16]], "largest_force_eV_per_A": 0.068}, "notes_on_the_results": {"warnings": ["Ba₃TiS₅'s bare levels, and so the dipole, are those of its partly filled plane, and may be far from a real surface's. So may the line-up, where the crystals hardly bond.", "The joined cell has rearranged, moving an atom of S in Ba₃TiS₅ by 1.4 Å, and another search could end elsewhere.", "Alone, the slab of Ba₃TiS₅ has rearranged, moving an atom of S by 2.0 Å. Its bare levels are that slab's, and the work is measured against it."]}, "run_times": ["structure search with the learned potential PET-MAD and D3 (114 atoms): 199 s on 16 vCPUs (AMD EPYC).", "r²SCAN+rVV10 potentials and edges of a bulk crystal in our DFT code (18 atoms): 9 s on 16 vCPUs (AMD EPYC).", "HSE06 band edges of a bulk crystal in our DFT code (18 atoms): 25 s on 16 vCPUs (Intel Xeon).", "r²SCAN+rVV10 relaxation of a slab in our DFT code, 3 runs (54 to 114 atoms): 48 to 562 s each on 16 vCPUs (AMD EPYC, Intel Xeon).", "r²SCAN+rVV10 single point of a slab in our DFT code (114 atoms): 215 s on 60 vCPUs (Intel Xeon).", "r²SCAN+rVV10 single point of a slab in our DFT code, 2 runs (54 to 60 atoms): 65 to 332 s each on 16 vCPUs (Intel Xeon)."]}